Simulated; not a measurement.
{"series": "Local modes of O_i–O_i in bixbyite In₂O₃, by charge", "what_changes": "the charge", "about": "These values are gathered from the members' own records, and the series may have further members that aren't given here. A pair of members is compared in the methods that have both. The methods disagree on it if two put it in opposite orders, each by more than any stated margin, and it's otherwise too close to tell if one is within that margin. Signs are counted likewise. A percentage is null where the mean size is within the margin. Agreement between methods doesn't show that they're right.", "quantities": [{"quantity": "the harmonic wavenumber of the highest local vibrational mode of the defect's light atoms and their neighbours, in cm⁻¹", "methods_and_checks": ["Plane-wave PAW DFT in VASP, by finite displacements, in cells of 64 to 224 sites. Each method relaxes the defect itself, on one fixed lattice. A mode counts as local only outside the host's phonon bands, so a defect with none may still vibrate faster than one whose mode lies in a gap between them. Another method's value is for the mode that is highest in r²SCAN, though it may not be that method's own highest. It's r²SCAN's value times their ratio, which may be from a smaller cell or fewer k-points. A small v is a vacancy. For modes of heavier atoms, r²SCAN passed a check against 45 measured lines in semiconductors, with none in an oxide. It found no mode for one. Its harmonic values of the rest were 2.0% off on average and 9% at worst, and its changes between defects in one host were 8% off, with the right sign in 269 of the 270 that were over 3%. HSE06 was about 2% off, and PBEsol and RPBE 3 to 4% too low."], "members": [{"member": "-2", "note": "In r²SCAN it lies 42% above the host's phonon bands. The light atom with the largest share is O (50%), which is nearest to O at 1.50 Å and In at 2.10 Å.", "r²SCAN": 894.0, "HSE06": 986.0, "PBEsol": 884.0, "RPBE": 854.0}, {"member": "0", "note": "In r²SCAN it lies 47% above the host's phonon bands. The light atom with the largest share is O (47%), which is nearest to O at 1.49 Å and In at 2.09 Å.", "r²SCAN": 925.0, "HSE06": 1008.0, "PBEsol": 915.0, "RPBE": 891.0}], "agreement": {"margin": 10.0, "all methods": {"on_each_member's_sign": {"agree": 2, "disagree": 0}, "on_each_pair's_order": {"agree": 1, "disagree": 0}}, "HSE06 against r²SCAN": {"on_each_member's_sign": {"agree": 2, "disagree": 0}, "on_each_pair's_order": {"agree": 1, "disagree": 0}, "mean_difference": 87.5, "mean_absolute_difference_as_percent_of_the_mean_size": 9.6, "mean_absolute_difference_in_changes_between_members_as_percent_of_their_mean_size": 29.0}, "PBEsol against r²SCAN": {"on_each_member's_sign": {"agree": 2, "disagree": 0}, "on_each_pair's_order": {"agree": 1, "disagree": 0}, "mean_difference": -10.0, "mean_absolute_difference_as_percent_of_the_mean_size": 1.1, "mean_absolute_difference_in_changes_between_members_as_percent_of_their_mean_size": 0.0}, "RPBE against r²SCAN": {"on_each_member's_sign": {"agree": 2, "disagree": 0}, "on_each_pair's_order": {"agree": 1, "disagree": 0}, "mean_difference": -37.0, "mean_absolute_difference_as_percent_of_the_mean_size": 4.1, "mean_absolute_difference_in_changes_between_members_as_percent_of_their_mean_size": 19.4}}}]}